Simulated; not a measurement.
{"series": "Thermal ALD from Co(iPr-amd)2 and Si2Cl6 and then H2", "what_changes": "the film or its face", "about": "These values are gathered from the members' own records, and the series may have further members that aren't given here. A pair of members is compared in the methods that have both. The methods disagree on it if two put it in opposite orders, each by more than any stated margin, and it's otherwise too close to tell if one is within that margin. Signs are counted likewise. A percentage is null where the mean size is within the margin. Agreement between methods doesn't show that they're right.", "quantities": [{"quantity": "the lowest temperature at which the film grows, limited or not, in K", "methods_and_checks": ["Our own mean-field simulations of thermal ALD on one face of the film, every 25 °C from 50 to 650 °C, with rate constants from plane-wave DFT: rev-vdW-DF2's structures and vibrations, and each functional's single points. Doses are 10 Pa of the precursor for 2 s and 100 Pa of each co-reactant for 10 s. optB88-vdW is close kin to rev-vdW-DF2, and RPBE has no dispersion, which can give a molecule a false barrier to landing. The model has only the film's own surface and buries free carbon only where a quantity says so, so it can miss the decomposition that ends a real window. It assumes that by-products never return, so that an uphill cycle can run, that a dose of Si or B limits itself, and that just one layer of a compound film can react in a cycle, and mixes freely. It also assumes that H and a co-reactant's own species don't crowd the precursor's, though in DFT's layers they do. Many windows rest on that, so a note gives rev-vdW-DF2's value with shared crowding where it differs. Each cycle has its own list of steps, whose choice can change a carbon-bearing precursor's growth hundreds of times, and decide whether there is any. A full layer can jam, since a step's products need their whole size in it, which can give a false lack of growth. Growth can be very sensitive to those sizes: making one residue 7% smaller cut one cycle's a hundredfold, and giving fragments that differ only in H their own sizes, in place of one, moved some onsets by over 200 K, in several functionals alike. Growth counts as the film's where it's near its composition, the precursor doesn't go on depositing with its residues, and no one foreign solid stays favoured, with over one atom a nm² of its foreign elements on the face, through all the doses (in unlimited growth, the precursor's) of the last cycle, or of most of the last ones where they swing. One usually is after some dose, so a real film may be impure. Growth doesn't count as self-limited where a longer dose of the precursor, or of a co-reactant with Al or Zn, was found to raise the deposit steeply, to several layers. All four functionals put every checked deposition from a halide, a carbonyl or RuO4 too far uphill, by about half of its enthalpy's mean size, so a lack of growth, or etching, may be false even where they agree. This model missed our pass mark against published processes (70% of each outcome right, and temperatures within 50 K, better than guessing their median and 75% in order). So did an earlier version, whose cases guided its changes. It ran at its own doses, on flat faces, and is fitted to no case, but wasn't built blind to any. Growth counted, self-limited or not, at any temperature that the paper tried, unless one foreign solid stayed favoured. The figures are rev-vdW-DF2's. Its new cases are too few for a pass. Of 6 processes that grew the metal, it grew it in 3, but all of those are just old cases with one more dose. In 6 that grew an oxide or a nitride, it grew no metal, but nothing else either. For 7 precursors, its temperatures of decomposition were a mean 219 K from the published ones (42% of the absolute temperature; +162 K with its sign), or 120 K (23%; +40 K) if their carbon can become graphite, against 85 K for guessing their median. Many of the published ones are only upper bounds, and one is disputed. On the old cases, which are no test of the changes, it grew the metal in 19 of the 24 that did (RPBE in 4, and rev-vdW-DF2 in 2 if every adsorbate crowds every other), and wrongly in 3 of the 11 that didn't. It was off by 78 K (16%; +58 K) in 18 lowest reported temperatures of growth, against 47 K for guessing, and by 267 K (50%; +255 K) in 8 of decomposition, or 126 K (24%; +37 K) with graphite, against 86 K. Temperatures outside 50 to 650 °C count as those ends, and without graphite 9 of the 15 precursors didn't decompose below 650 °C. Most of the processes that grew the metal burn the ligands of Ru, Rh or Ir, and none confirms the model's growth from a chloride, or of a silicide or an aluminide. The model also missed our pass mark on published processes for Co, Cu, Ni, Pt, W and four nitrides, with no silicide or aluminide among them. They were listed beforehand, but the model was then changed after runs on closely related cycles, and a few weren't calculated. In rev-vdW-DF2 it grew the metal in 13 of 15 that did (7 if every adsorbate crowds every other, and 4 in RPBE), though two of those were only a Cu precursor's own decomposition. The count stayed at 13 until more of nitrogen's steps were added, which made it 14, but that came after these results had been seen, so the gain is no test. It grew the metal in just 2 of 12 more that had been set aside as poorer tests. It grew a conducting nitride in 2 of 10 that did, and only from 450 °C. Of 28 that gave an oxide, another nitride or nothing, it wrongly grew the conductor in 11 (4 with that crowding), and nothing in 14. With O₂ or O₃ as the only co-reactant, all 12 processes of Co, Cu, Ni and W really gave oxides, but it gave the metal in 7. It was off by a mean 122 K (23% of the absolute temperature; +89 K with its sign) in 11 lowest reported temperatures of growth, most of all on the nitrides, against 79 K for guessing their median. In 11 temperatures of decomposition, many only bounds and none on Cu or Ni, it was off by 264 K (51%; +264 K), or 135 K (26%; +84 K) with graphite, against 66 K. Those figures count as 650 °C the 2 that didn't grow below that, and the 7 that didn't decompose (1 with graphite)."], "members": [{"member": "CoSi(100)", "note": "None up to 923 K in rev-vdW-DF2, optB88-vdW and RPBE. How much of it would form wasn't calculated. At 300 °C in r²SCAN+rVV10 the deposit's ratio of Si to Co is over an eighth off 1, so some or all of it is another silicide or the metal, though it counts as CoSi. Any metal from the precursor by itself grows at this compound face's rates, though it would soon cover the face, so such growth may be false. As the precursor lands, a ligand already lets go of much of its hold on the metal, so its binding includes that, and its first barriers aren't those of the whole molecule. Whether a search finds such a form is partly chance, and can make similar precursors' binding differ by over 2 eV. The precursor's carbon has no sink in the model's main runs, so any that stays shuts the face, and limits the growth by assumption. A lack of deposition by the precursor alone, or a window's upper end, is therefore no sign that it's stable. In the other limit, if its carbon can also become graphite with no barrier, which may be too easy, the precursor alone first goes on depositing at 100 °C in rev-vdW-DF2. Only bare C atoms and chains become graphite, so any other fragments can jam the face, and delay that by over 100 K. Each functional takes free Co(iPr-amd)2 at its own lowest spin, with 1 unpaired electron in rev-vdW-DF2, but 3 in r²SCAN+rVV10 and 3 in RPBE. On the face they all began from rev-vdW-DF2's spin, so one that favours another may bind it too weakly, by up to several tenths of an eV. Growth counts as self-limited at 150 to 400 °C in rev-vdW-DF2, though it's unlimited at a lower temperature. Only thresholds tell the two apart, so it may still rise in step with the dose. ", "r²SCAN+rVV10": 573.0}, {"member": "CoSi₂(110)", "note": "None up to 923 K in optB88-vdW and RPBE. With shared crowding, none. The cycles already deposit from 673 K in rev-vdW-DF2 (solid Si3N4), 698 K in r²SCAN+rVV10 (solid Si3N4) and 648 K in optB88-vdW (solid Si3N4), and only the favouring of that solid keeps this from counting. How much of it would form wasn't calculated. As the precursor lands, a ligand already lets go of much of its hold on the metal, so its binding includes that, and its first barriers aren't those of the whole molecule. Whether a search finds such a form is partly chance, and can make similar precursors' binding differ by over 2 eV. The precursor's carbon has no sink in the model's main runs, so any that stays shuts the face, and limits the growth by assumption. A lack of deposition by the precursor alone, or a window's upper end, is therefore no sign that it's stable. In the other limit, if its carbon can also become graphite with no barrier, which may be too easy, the precursor alone first goes on depositing at 375 °C in rev-vdW-DF2. Only bare C atoms and chains become graphite, so any other fragments can jam the face, and delay that by over 100 K. Each functional takes free Co(iPr-amd)2 at its own lowest spin, with 1 unpaired electron in rev-vdW-DF2, but 3 in r²SCAN+rVV10 and 3 in RPBE. On the face they all began from rev-vdW-DF2's spin, so one that favours another may bind it too weakly, by up to several tenths of an eV. At 350 °C in optB88-vdW the cycles don't settle, but swing, and their mean is given. Such swings need the model's uniform layer, and may not be real.", "rev-vdW-DF2": 698.0, "r²SCAN+rVV10": 773.0}, {"member": "CoSi₂(111)", "note": "None up to 923 K in rev-vdW-DF2, r²SCAN+rVV10, optB88-vdW and RPBE. Any metal from the precursor by itself grows at this compound face's rates, though it would soon cover the face, so such growth may be false. As the precursor lands, a ligand already lets go of much of its hold on the metal, so its binding includes that, and its first barriers aren't those of the whole molecule. Whether a search finds such a form is partly chance, and can make similar precursors' binding differ by over 2 eV. The precursor's carbon has no sink in the model's main runs, so any that stays shuts the face, and limits the growth by assumption. A lack of deposition by the precursor alone, or a window's upper end, is therefore no sign that it's stable. In the other limit, if its carbon can also become graphite with no barrier, which may be too easy, the precursor alone first goes on depositing at 250 °C in rev-vdW-DF2. Only bare C atoms and chains become graphite, so any other fragments can jam the face, and delay that by over 100 K. Each functional takes free Co(iPr-amd)2 at its own lowest spin, with 1 unpaired electron in rev-vdW-DF2, but 3 in r²SCAN+rVV10 and 3 in RPBE. On the face they all began from rev-vdW-DF2's spin, so one that favours another may bind it too weakly, by up to several tenths of an eV. Growth counts as self-limited at 300 to 400 °C in rev-vdW-DF2; 325 to 450 °C in optB88-vdW, though it's unlimited at a lower temperature. Only thresholds tell the two apart, so it may still rise in step with the dose. Near or below the simulated amounts of N*, DFT's layers rebuild the face or react, so their saturation is unsure, and a real face may go on reacting."}]}, {"quantity": "the lowest temperature at which the precursor by itself goes on depositing its metal, or a carbide, nitride, oxide or phosphide of it, in K", "methods_and_checks": ["Our own mean-field simulations of thermal ALD on one face of the film, every 25 °C from 50 to 650 °C, with rate constants from plane-wave DFT: rev-vdW-DF2's structures and vibrations, and each functional's single points. Doses are 10 Pa of the precursor for 2 s and 100 Pa of each co-reactant for 10 s. optB88-vdW is close kin to rev-vdW-DF2, and RPBE has no dispersion, which can give a molecule a false barrier to landing. The model has only the film's own surface and buries free carbon only where a quantity says so, so it can miss the decomposition that ends a real window. It assumes that by-products never return, so that an uphill cycle can run, that a dose of Si or B limits itself, and that just one layer of a compound film can react in a cycle, and mixes freely. It also assumes that H and a co-reactant's own species don't crowd the precursor's, though in DFT's layers they do. Many windows rest on that, so a note gives rev-vdW-DF2's value with shared crowding where it differs. Each cycle has its own list of steps, whose choice can change a carbon-bearing precursor's growth hundreds of times, and decide whether there is any. A full layer can jam, since a step's products need their whole size in it, which can give a false lack of growth. Growth can be very sensitive to those sizes: making one residue 7% smaller cut one cycle's a hundredfold, and giving fragments that differ only in H their own sizes, in place of one, moved some onsets by over 200 K, in several functionals alike. Growth counts as the film's where it's near its composition, the precursor doesn't go on depositing with its residues, and no one foreign solid stays favoured, with over one atom a nm² of its foreign elements on the face, through all the doses (in unlimited growth, the precursor's) of the last cycle, or of most of the last ones where they swing. One usually is after some dose, so a real film may be impure. Growth doesn't count as self-limited where a longer dose of the precursor, or of a co-reactant with Al or Zn, was found to raise the deposit steeply, to several layers. All four functionals put every checked deposition from a halide, a carbonyl or RuO4 too far uphill, by about half of its enthalpy's mean size, so a lack of growth, or etching, may be false even where they agree. This model missed our pass mark against published processes (70% of each outcome right, and temperatures within 50 K, better than guessing their median and 75% in order). So did an earlier version, whose cases guided its changes. It ran at its own doses, on flat faces, and is fitted to no case, but wasn't built blind to any. Growth counted, self-limited or not, at any temperature that the paper tried, unless one foreign solid stayed favoured. The figures are rev-vdW-DF2's. Its new cases are too few for a pass. Of 6 processes that grew the metal, it grew it in 3, but all of those are just old cases with one more dose. In 6 that grew an oxide or a nitride, it grew no metal, but nothing else either. For 7 precursors, its temperatures of decomposition were a mean 219 K from the published ones (42% of the absolute temperature; +162 K with its sign), or 120 K (23%; +40 K) if their carbon can become graphite, against 85 K for guessing their median. Many of the published ones are only upper bounds, and one is disputed. On the old cases, which are no test of the changes, it grew the metal in 19 of the 24 that did (RPBE in 4, and rev-vdW-DF2 in 2 if every adsorbate crowds every other), and wrongly in 3 of the 11 that didn't. It was off by 78 K (16%; +58 K) in 18 lowest reported temperatures of growth, against 47 K for guessing, and by 267 K (50%; +255 K) in 8 of decomposition, or 126 K (24%; +37 K) with graphite, against 86 K. Temperatures outside 50 to 650 °C count as those ends, and without graphite 9 of the 15 precursors didn't decompose below 650 °C. Most of the processes that grew the metal burn the ligands of Ru, Rh or Ir, and none confirms the model's growth from a chloride, or of a silicide or an aluminide. The model also missed our pass mark on published processes for Co, Cu, Ni, Pt, W and four nitrides, with no silicide or aluminide among them. They were listed beforehand, but the model was then changed after runs on closely related cycles, and a few weren't calculated. In rev-vdW-DF2 it grew the metal in 13 of 15 that did (7 if every adsorbate crowds every other, and 4 in RPBE), though two of those were only a Cu precursor's own decomposition. The count stayed at 13 until more of nitrogen's steps were added, which made it 14, but that came after these results had been seen, so the gain is no test. It grew the metal in just 2 of 12 more that had been set aside as poorer tests. It grew a conducting nitride in 2 of 10 that did, and only from 450 °C. Of 28 that gave an oxide, another nitride or nothing, it wrongly grew the conductor in 11 (4 with that crowding), and nothing in 14. With O₂ or O₃ as the only co-reactant, all 12 processes of Co, Cu, Ni and W really gave oxides, but it gave the metal in 7. It was off by a mean 122 K (23% of the absolute temperature; +89 K with its sign) in 11 lowest reported temperatures of growth, most of all on the nitrides, against 79 K for guessing their median. In 11 temperatures of decomposition, many only bounds and none on Cu or Ni, it was off by 264 K (51%; +264 K), or 135 K (26%; +84 K) with graphite, against 66 K. Those figures count as 650 °C the 2 that didn't grow below that, and the 7 that didn't decompose (1 with graphite)."], "members": [{"member": "CoSi(100)", "note": "No temperature can be given in r²SCAN+rVV10 and RPBE. Any metal from the precursor by itself grows at this compound face's rates, though it would soon cover the face, so such growth may be false. As the precursor lands, a ligand already lets go of much of its hold on the metal, so its binding includes that, and its first barriers aren't those of the whole molecule. Whether a search finds such a form is partly chance, and can make similar precursors' binding differ by over 2 eV. The precursor's carbon has no sink in the model's main runs, so any that stays shuts the face, and limits the growth by assumption. A lack of deposition by the precursor alone, or a window's upper end, is therefore no sign that it's stable. In the other limit, if its carbon can also become graphite with no barrier, which may be too easy, the precursor alone first goes on depositing at 100 °C in rev-vdW-DF2. Only bare C atoms and chains become graphite, so any other fragments can jam the face, and delay that by over 100 K. Each functional takes free Co(iPr-amd)2 at its own lowest spin, with 1 unpaired electron in rev-vdW-DF2, but 3 in r²SCAN+rVV10 and 3 in RPBE. On the face they all began from rev-vdW-DF2's spin, so one that favours another may bind it too weakly, by up to several tenths of an eV.", "rev-vdW-DF2": 373.0}, {"member": "CoSi₂(110)", "note": "No temperature can be given in rev-vdW-DF2, r²SCAN+rVV10, optB88-vdW and RPBE. As the precursor lands, a ligand already lets go of much of its hold on the metal, so its binding includes that, and its first barriers aren't those of the whole molecule. Whether a search finds such a form is partly chance, and can make similar precursors' binding differ by over 2 eV. The precursor's carbon has no sink in the model's main runs, so any that stays shuts the face, and limits the growth by assumption. A lack of deposition by the precursor alone, or a window's upper end, is therefore no sign that it's stable. In the other limit, if its carbon can also become graphite with no barrier, which may be too easy, the precursor alone first goes on depositing at 375 °C in rev-vdW-DF2. Only bare C atoms and chains become graphite, so any other fragments can jam the face, and delay that by over 100 K. Each functional takes free Co(iPr-amd)2 at its own lowest spin, with 1 unpaired electron in rev-vdW-DF2, but 3 in r²SCAN+rVV10 and 3 in RPBE. On the face they all began from rev-vdW-DF2's spin, so one that favours another may bind it too weakly, by up to several tenths of an eV."}, {"member": "CoSi₂(111)", "note": "No temperature can be given in RPBE. Any metal from the precursor by itself grows at this compound face's rates, though it would soon cover the face, so such growth may be false. As the precursor lands, a ligand already lets go of much of its hold on the metal, so its binding includes that, and its first barriers aren't those of the whole molecule. Whether a search finds such a form is partly chance, and can make similar precursors' binding differ by over 2 eV. The precursor's carbon has no sink in the model's main runs, so any that stays shuts the face, and limits the growth by assumption. A lack of deposition by the precursor alone, or a window's upper end, is therefore no sign that it's stable. In the other limit, if its carbon can also become graphite with no barrier, which may be too easy, the precursor alone first goes on depositing at 250 °C in rev-vdW-DF2. Only bare C atoms and chains become graphite, so any other fragments can jam the face, and delay that by over 100 K. Each functional takes free Co(iPr-amd)2 at its own lowest spin, with 1 unpaired electron in rev-vdW-DF2, but 3 in r²SCAN+rVV10 and 3 in RPBE. On the face they all began from rev-vdW-DF2's spin, so one that favours another may bind it too weakly, by up to several tenths of an eV. Near or below the simulated amounts of N*, DFT's layers rebuild the face or react, so their saturation is unsure, and a real face may go on reacting.", "rev-vdW-DF2": 523.0, "optB88-vdW": 548.0}]}, {"quantity": "the lowest temperature at which one dose of the precursor by itself leaves a C atom a nm² in broken ligands, in K", "methods_and_checks": ["Our own mean-field simulations of thermal ALD on one face of the film, every 25 °C from 50 to 650 °C, with rate constants from plane-wave DFT: rev-vdW-DF2's structures and vibrations, and each functional's single points. Doses are 10 Pa of the precursor for 2 s and 100 Pa of each co-reactant for 10 s. optB88-vdW is close kin to rev-vdW-DF2, and RPBE has no dispersion, which can give a molecule a false barrier to landing. The model has only the film's own surface and buries free carbon only where a quantity says so, so it can miss the decomposition that ends a real window. It assumes that by-products never return, so that an uphill cycle can run, that a dose of Si or B limits itself, and that just one layer of a compound film can react in a cycle, and mixes freely. It also assumes that H and a co-reactant's own species don't crowd the precursor's, though in DFT's layers they do. Many windows rest on that, so a note gives rev-vdW-DF2's value with shared crowding where it differs. Each cycle has its own list of steps, whose choice can change a carbon-bearing precursor's growth hundreds of times, and decide whether there is any. A full layer can jam, since a step's products need their whole size in it, which can give a false lack of growth. Growth can be very sensitive to those sizes: making one residue 7% smaller cut one cycle's a hundredfold, and giving fragments that differ only in H their own sizes, in place of one, moved some onsets by over 200 K, in several functionals alike. Growth counts as the film's where it's near its composition, the precursor doesn't go on depositing with its residues, and no one foreign solid stays favoured, with over one atom a nm² of its foreign elements on the face, through all the doses (in unlimited growth, the precursor's) of the last cycle, or of most of the last ones where they swing. One usually is after some dose, so a real film may be impure. Growth doesn't count as self-limited where a longer dose of the precursor, or of a co-reactant with Al or Zn, was found to raise the deposit steeply, to several layers. All four functionals put every checked deposition from a halide, a carbonyl or RuO4 too far uphill, by about half of its enthalpy's mean size, so a lack of growth, or etching, may be false even where they agree. This model missed our pass mark against published processes (70% of each outcome right, and temperatures within 50 K, better than guessing their median and 75% in order). So did an earlier version, whose cases guided its changes. It ran at its own doses, on flat faces, and is fitted to no case, but wasn't built blind to any. Growth counted, self-limited or not, at any temperature that the paper tried, unless one foreign solid stayed favoured. The figures are rev-vdW-DF2's. Its new cases are too few for a pass. Of 6 processes that grew the metal, it grew it in 3, but all of those are just old cases with one more dose. In 6 that grew an oxide or a nitride, it grew no metal, but nothing else either. For 7 precursors, its temperatures of decomposition were a mean 219 K from the published ones (42% of the absolute temperature; +162 K with its sign), or 120 K (23%; +40 K) if their carbon can become graphite, against 85 K for guessing their median. Many of the published ones are only upper bounds, and one is disputed. On the old cases, which are no test of the changes, it grew the metal in 19 of the 24 that did (RPBE in 4, and rev-vdW-DF2 in 2 if every adsorbate crowds every other), and wrongly in 3 of the 11 that didn't. It was off by 78 K (16%; +58 K) in 18 lowest reported temperatures of growth, against 47 K for guessing, and by 267 K (50%; +255 K) in 8 of decomposition, or 126 K (24%; +37 K) with graphite, against 86 K. Temperatures outside 50 to 650 °C count as those ends, and without graphite 9 of the 15 precursors didn't decompose below 650 °C. Most of the processes that grew the metal burn the ligands of Ru, Rh or Ir, and none confirms the model's growth from a chloride, or of a silicide or an aluminide. The model also missed our pass mark on published processes for Co, Cu, Ni, Pt, W and four nitrides, with no silicide or aluminide among them. They were listed beforehand, but the model was then changed after runs on closely related cycles, and a few weren't calculated. In rev-vdW-DF2 it grew the metal in 13 of 15 that did (7 if every adsorbate crowds every other, and 4 in RPBE), though two of those were only a Cu precursor's own decomposition. The count stayed at 13 until more of nitrogen's steps were added, which made it 14, but that came after these results had been seen, so the gain is no test. It grew the metal in just 2 of 12 more that had been set aside as poorer tests. It grew a conducting nitride in 2 of 10 that did, and only from 450 °C. Of 28 that gave an oxide, another nitride or nothing, it wrongly grew the conductor in 11 (4 with that crowding), and nothing in 14. With O₂ or O₃ as the only co-reactant, all 12 processes of Co, Cu, Ni and W really gave oxides, but it gave the metal in 7. It was off by a mean 122 K (23% of the absolute temperature; +89 K with its sign) in 11 lowest reported temperatures of growth, most of all on the nitrides, against 79 K for guessing their median. In 11 temperatures of decomposition, many only bounds and none on Cu or Ni, it was off by 264 K (51%; +264 K), or 135 K (26%; +84 K) with graphite, against 66 K. Those figures count as 650 °C the 2 that didn't grow below that, and the 7 that didn't decompose (1 with graphite)."], "members": [{"member": "CoSi(100)", "note": "None up to 923 K in RPBE. Perhaps lower in rev-vdW-DF2, r²SCAN+rVV10 and optB88-vdW. Any metal from the precursor by itself grows at this compound face's rates, though it would soon cover the face, so such growth may be false. As the precursor lands, a ligand already lets go of much of its hold on the metal, so its binding includes that, and its first barriers aren't those of the whole molecule. Whether a search finds such a form is partly chance, and can make similar precursors' binding differ by over 2 eV. The precursor's carbon has no sink in the model's main runs, so any that stays shuts the face, and limits the growth by assumption. A lack of deposition by the precursor alone, or a window's upper end, is therefore no sign that it's stable. In the other limit, if its carbon can also become graphite with no barrier, which may be too easy, the precursor alone first goes on depositing at 100 °C in rev-vdW-DF2. Only bare C atoms and chains become graphite, so any other fragments can jam the face, and delay that by over 100 K. Each functional takes free Co(iPr-amd)2 at its own lowest spin, with 1 unpaired electron in rev-vdW-DF2, but 3 in r²SCAN+rVV10 and 3 in RPBE. On the face they all began from rev-vdW-DF2's spin, so one that favours another may bind it too weakly, by up to several tenths of an eV.", "rev-vdW-DF2": 323.0, "r²SCAN+rVV10": 323.0, "optB88-vdW": 323.0}, {"member": "CoSi₂(110)", "note": "None up to 923 K in RPBE. Perhaps lower in rev-vdW-DF2, r²SCAN+rVV10 and optB88-vdW. As the precursor lands, a ligand already lets go of much of its hold on the metal, so its binding includes that, and its first barriers aren't those of the whole molecule. Whether a search finds such a form is partly chance, and can make similar precursors' binding differ by over 2 eV. The precursor's carbon has no sink in the model's main runs, so any that stays shuts the face, and limits the growth by assumption. A lack of deposition by the precursor alone, or a window's upper end, is therefore no sign that it's stable. In the other limit, if its carbon can also become graphite with no barrier, which may be too easy, the precursor alone first goes on depositing at 375 °C in rev-vdW-DF2. Only bare C atoms and chains become graphite, so any other fragments can jam the face, and delay that by over 100 K. Each functional takes free Co(iPr-amd)2 at its own lowest spin, with 1 unpaired electron in rev-vdW-DF2, but 3 in r²SCAN+rVV10 and 3 in RPBE. On the face they all began from rev-vdW-DF2's spin, so one that favours another may bind it too weakly, by up to several tenths of an eV.", "rev-vdW-DF2": 323.0, "r²SCAN+rVV10": 323.0, "optB88-vdW": 323.0}, {"member": "CoSi₂(111)", "note": "None up to 923 K in RPBE. Perhaps lower in rev-vdW-DF2, r²SCAN+rVV10 and optB88-vdW. Any metal from the precursor by itself grows at this compound face's rates, though it would soon cover the face, so such growth may be false. As the precursor lands, a ligand already lets go of much of its hold on the metal, so its binding includes that, and its first barriers aren't those of the whole molecule. Whether a search finds such a form is partly chance, and can make similar precursors' binding differ by over 2 eV. The precursor's carbon has no sink in the model's main runs, so any that stays shuts the face, and limits the growth by assumption. A lack of deposition by the precursor alone, or a window's upper end, is therefore no sign that it's stable. In the other limit, if its carbon can also become graphite with no barrier, which may be too easy, the precursor alone first goes on depositing at 250 °C in rev-vdW-DF2. Only bare C atoms and chains become graphite, so any other fragments can jam the face, and delay that by over 100 K. Each functional takes free Co(iPr-amd)2 at its own lowest spin, with 1 unpaired electron in rev-vdW-DF2, but 3 in r²SCAN+rVV10 and 3 in RPBE. On the face they all began from rev-vdW-DF2's spin, so one that favours another may bind it too weakly, by up to several tenths of an eV. Near or below the simulated amounts of N*, DFT's layers rebuild the face or react, so their saturation is unsure, and a real face may go on reacting.", "rev-vdW-DF2": 323.0, "r²SCAN+rVV10": 323.0, "optB88-vdW": 323.0}], "agreement": {"margin": 25.0, "all methods": {"on_each_member's_sign": {"agree": 3, "disagree": 0}, "on_each_pair's_order": {"agree": 0, "disagree": 0, "too_close_to_tell": 3}}, "r²SCAN+rVV10 against rev-vdW-DF2": {"on_each_member's_sign": {"agree": 3, "disagree": 0}, "on_each_pair's_order": {"agree": 0, "disagree": 0, "too_close_to_tell": 3}, "mean_difference": 0.0, "mean_absolute_difference_as_percent_of_the_mean_size": 0.0, "mean_absolute_difference_in_changes_between_members_as_percent_of_their_mean_size": null}, "optB88-vdW against rev-vdW-DF2": {"on_each_member's_sign": {"agree": 3, "disagree": 0}, "on_each_pair's_order": {"agree": 0, "disagree": 0, "too_close_to_tell": 3}, "mean_difference": 0.0, "mean_absolute_difference_as_percent_of_the_mean_size": 0.0, "mean_absolute_difference_in_changes_between_members_as_percent_of_their_mean_size": null}}}, {"quantity": "the lowest temperature at which the precursor by itself goes on depositing if its carbon can also become graphite with no barrier, in K", "methods_and_checks": ["Our own mean-field simulations of thermal ALD on one face of the film, every 25 °C from 50 to 650 °C, with rate constants from plane-wave DFT: rev-vdW-DF2's structures and vibrations, and each functional's single points. Doses are 10 Pa of the precursor for 2 s and 100 Pa of each co-reactant for 10 s. optB88-vdW is close kin to rev-vdW-DF2, and RPBE has no dispersion, which can give a molecule a false barrier to landing. The model has only the film's own surface and buries free carbon only where a quantity says so, so it can miss the decomposition that ends a real window. It assumes that by-products never return, so that an uphill cycle can run, that a dose of Si or B limits itself, and that just one layer of a compound film can react in a cycle, and mixes freely. It also assumes that H and a co-reactant's own species don't crowd the precursor's, though in DFT's layers they do. Many windows rest on that, so a note gives rev-vdW-DF2's value with shared crowding where it differs. Each cycle has its own list of steps, whose choice can change a carbon-bearing precursor's growth hundreds of times, and decide whether there is any. A full layer can jam, since a step's products need their whole size in it, which can give a false lack of growth. Growth can be very sensitive to those sizes: making one residue 7% smaller cut one cycle's a hundredfold, and giving fragments that differ only in H their own sizes, in place of one, moved some onsets by over 200 K, in several functionals alike. Growth counts as the film's where it's near its composition, the precursor doesn't go on depositing with its residues, and no one foreign solid stays favoured, with over one atom a nm² of its foreign elements on the face, through all the doses (in unlimited growth, the precursor's) of the last cycle, or of most of the last ones where they swing. One usually is after some dose, so a real film may be impure. Growth doesn't count as self-limited where a longer dose of the precursor, or of a co-reactant with Al or Zn, was found to raise the deposit steeply, to several layers. All four functionals put every checked deposition from a halide, a carbonyl or RuO4 too far uphill, by about half of its enthalpy's mean size, so a lack of growth, or etching, may be false even where they agree. This model missed our pass mark against published processes (70% of each outcome right, and temperatures within 50 K, better than guessing their median and 75% in order). So did an earlier version, whose cases guided its changes. It ran at its own doses, on flat faces, and is fitted to no case, but wasn't built blind to any. Growth counted, self-limited or not, at any temperature that the paper tried, unless one foreign solid stayed favoured. The figures are rev-vdW-DF2's. Its new cases are too few for a pass. Of 6 processes that grew the metal, it grew it in 3, but all of those are just old cases with one more dose. In 6 that grew an oxide or a nitride, it grew no metal, but nothing else either. For 7 precursors, its temperatures of decomposition were a mean 219 K from the published ones (42% of the absolute temperature; +162 K with its sign), or 120 K (23%; +40 K) if their carbon can become graphite, against 85 K for guessing their median. Many of the published ones are only upper bounds, and one is disputed. On the old cases, which are no test of the changes, it grew the metal in 19 of the 24 that did (RPBE in 4, and rev-vdW-DF2 in 2 if every adsorbate crowds every other), and wrongly in 3 of the 11 that didn't. It was off by 78 K (16%; +58 K) in 18 lowest reported temperatures of growth, against 47 K for guessing, and by 267 K (50%; +255 K) in 8 of decomposition, or 126 K (24%; +37 K) with graphite, against 86 K. Temperatures outside 50 to 650 °C count as those ends, and without graphite 9 of the 15 precursors didn't decompose below 650 °C. Most of the processes that grew the metal burn the ligands of Ru, Rh or Ir, and none confirms the model's growth from a chloride, or of a silicide or an aluminide. The model also missed our pass mark on published processes for Co, Cu, Ni, Pt, W and four nitrides, with no silicide or aluminide among them. They were listed beforehand, but the model was then changed after runs on closely related cycles, and a few weren't calculated. In rev-vdW-DF2 it grew the metal in 13 of 15 that did (7 if every adsorbate crowds every other, and 4 in RPBE), though two of those were only a Cu precursor's own decomposition. The count stayed at 13 until more of nitrogen's steps were added, which made it 14, but that came after these results had been seen, so the gain is no test. It grew the metal in just 2 of 12 more that had been set aside as poorer tests. It grew a conducting nitride in 2 of 10 that did, and only from 450 °C. Of 28 that gave an oxide, another nitride or nothing, it wrongly grew the conductor in 11 (4 with that crowding), and nothing in 14. With O₂ or O₃ as the only co-reactant, all 12 processes of Co, Cu, Ni and W really gave oxides, but it gave the metal in 7. It was off by a mean 122 K (23% of the absolute temperature; +89 K with its sign) in 11 lowest reported temperatures of growth, most of all on the nitrides, against 79 K for guessing their median. In 11 temperatures of decomposition, many only bounds and none on Cu or Ni, it was off by 264 K (51%; +264 K), or 135 K (26%; +84 K) with graphite, against 66 K. Those figures count as 650 °C the 2 that didn't grow below that, and the 7 that didn't decompose (1 with graphite)."], "members": [{"member": "CoSi(100)", "note": "No temperature can be given in RPBE. Any metal from the precursor by itself grows at this compound face's rates, though it would soon cover the face, so such growth may be false. As the precursor lands, a ligand already lets go of much of its hold on the metal, so its binding includes that, and its first barriers aren't those of the whole molecule. Whether a search finds such a form is partly chance, and can make similar precursors' binding differ by over 2 eV. The precursor's carbon has no sink in the model's main runs, so any that stays shuts the face, and limits the growth by assumption. A lack of deposition by the precursor alone, or a window's upper end, is therefore no sign that it's stable. In the other limit, if its carbon can also become graphite with no barrier, which may be too easy, the precursor alone first goes on depositing at 100 °C in rev-vdW-DF2. Only bare C atoms and chains become graphite, so any other fragments can jam the face, and delay that by over 100 K. Each functional takes free Co(iPr-amd)2 at its own lowest spin, with 1 unpaired electron in rev-vdW-DF2, but 3 in r²SCAN+rVV10 and 3 in RPBE. On the face they all began from rev-vdW-DF2's spin, so one that favours another may bind it too weakly, by up to several tenths of an eV.", "rev-vdW-DF2": 373.0}, {"member": "CoSi₂(110)", "note": "No temperature can be given in RPBE. With shared crowding, none. As the precursor lands, a ligand already lets go of much of its hold on the metal, so its binding includes that, and its first barriers aren't those of the whole molecule. Whether a search finds such a form is partly chance, and can make similar precursors' binding differ by over 2 eV. The precursor's carbon has no sink in the model's main runs, so any that stays shuts the face, and limits the growth by assumption. A lack of deposition by the precursor alone, or a window's upper end, is therefore no sign that it's stable. In the other limit, if its carbon can also become graphite with no barrier, which may be too easy, the precursor alone first goes on depositing at 375 °C in rev-vdW-DF2. Only bare C atoms and chains become graphite, so any other fragments can jam the face, and delay that by over 100 K. Each functional takes free Co(iPr-amd)2 at its own lowest spin, with 1 unpaired electron in rev-vdW-DF2, but 3 in r²SCAN+rVV10 and 3 in RPBE. On the face they all began from rev-vdW-DF2's spin, so one that favours another may bind it too weakly, by up to several tenths of an eV.", "rev-vdW-DF2": 648.0, "r²SCAN+rVV10": 698.0}, {"member": "CoSi₂(111)", "note": "No temperature can be given in RPBE. Any metal from the precursor by itself grows at this compound face's rates, though it would soon cover the face, so such growth may be false. As the precursor lands, a ligand already lets go of much of its hold on the metal, so its binding includes that, and its first barriers aren't those of the whole molecule. Whether a search finds such a form is partly chance, and can make similar precursors' binding differ by over 2 eV. The precursor's carbon has no sink in the model's main runs, so any that stays shuts the face, and limits the growth by assumption. A lack of deposition by the precursor alone, or a window's upper end, is therefore no sign that it's stable. In the other limit, if its carbon can also become graphite with no barrier, which may be too easy, the precursor alone first goes on depositing at 250 °C in rev-vdW-DF2. Only bare C atoms and chains become graphite, so any other fragments can jam the face, and delay that by over 100 K. Each functional takes free Co(iPr-amd)2 at its own lowest spin, with 1 unpaired electron in rev-vdW-DF2, but 3 in r²SCAN+rVV10 and 3 in RPBE. On the face they all began from rev-vdW-DF2's spin, so one that favours another may bind it too weakly, by up to several tenths of an eV. Near or below the simulated amounts of N*, DFT's layers rebuild the face or react, so their saturation is unsure, and a real face may go on reacting.", "rev-vdW-DF2": 523.0, "optB88-vdW": 548.0}]}, {"quantity": "the width of the film's window of self-limited growth up to 400 °C, in K (25 for each temperature in it)", "methods_and_checks": ["Our own mean-field simulations of thermal ALD on one face of the film, every 25 °C from 50 to 650 °C, with rate constants from plane-wave DFT: rev-vdW-DF2's structures and vibrations, and each functional's single points. Doses are 10 Pa of the precursor for 2 s and 100 Pa of each co-reactant for 10 s. optB88-vdW is close kin to rev-vdW-DF2, and RPBE has no dispersion, which can give a molecule a false barrier to landing. The model has only the film's own surface and buries free carbon only where a quantity says so, so it can miss the decomposition that ends a real window. It assumes that by-products never return, so that an uphill cycle can run, that a dose of Si or B limits itself, and that just one layer of a compound film can react in a cycle, and mixes freely. It also assumes that H and a co-reactant's own species don't crowd the precursor's, though in DFT's layers they do. Many windows rest on that, so a note gives rev-vdW-DF2's value with shared crowding where it differs. Each cycle has its own list of steps, whose choice can change a carbon-bearing precursor's growth hundreds of times, and decide whether there is any. A full layer can jam, since a step's products need their whole size in it, which can give a false lack of growth. Growth can be very sensitive to those sizes: making one residue 7% smaller cut one cycle's a hundredfold, and giving fragments that differ only in H their own sizes, in place of one, moved some onsets by over 200 K, in several functionals alike. Growth counts as the film's where it's near its composition, the precursor doesn't go on depositing with its residues, and no one foreign solid stays favoured, with over one atom a nm² of its foreign elements on the face, through all the doses (in unlimited growth, the precursor's) of the last cycle, or of most of the last ones where they swing. One usually is after some dose, so a real film may be impure. Growth doesn't count as self-limited where a longer dose of the precursor, or of a co-reactant with Al or Zn, was found to raise the deposit steeply, to several layers. All four functionals put every checked deposition from a halide, a carbonyl or RuO4 too far uphill, by about half of its enthalpy's mean size, so a lack of growth, or etching, may be false even where they agree. This model missed our pass mark against published processes (70% of each outcome right, and temperatures within 50 K, better than guessing their median and 75% in order). So did an earlier version, whose cases guided its changes. It ran at its own doses, on flat faces, and is fitted to no case, but wasn't built blind to any. Growth counted, self-limited or not, at any temperature that the paper tried, unless one foreign solid stayed favoured. The figures are rev-vdW-DF2's. Its new cases are too few for a pass. Of 6 processes that grew the metal, it grew it in 3, but all of those are just old cases with one more dose. In 6 that grew an oxide or a nitride, it grew no metal, but nothing else either. For 7 precursors, its temperatures of decomposition were a mean 219 K from the published ones (42% of the absolute temperature; +162 K with its sign), or 120 K (23%; +40 K) if their carbon can become graphite, against 85 K for guessing their median. Many of the published ones are only upper bounds, and one is disputed. On the old cases, which are no test of the changes, it grew the metal in 19 of the 24 that did (RPBE in 4, and rev-vdW-DF2 in 2 if every adsorbate crowds every other), and wrongly in 3 of the 11 that didn't. It was off by 78 K (16%; +58 K) in 18 lowest reported temperatures of growth, against 47 K for guessing, and by 267 K (50%; +255 K) in 8 of decomposition, or 126 K (24%; +37 K) with graphite, against 86 K. Temperatures outside 50 to 650 °C count as those ends, and without graphite 9 of the 15 precursors didn't decompose below 650 °C. Most of the processes that grew the metal burn the ligands of Ru, Rh or Ir, and none confirms the model's growth from a chloride, or of a silicide or an aluminide. The model also missed our pass mark on published processes for Co, Cu, Ni, Pt, W and four nitrides, with no silicide or aluminide among them. They were listed beforehand, but the model was then changed after runs on closely related cycles, and a few weren't calculated. In rev-vdW-DF2 it grew the metal in 13 of 15 that did (7 if every adsorbate crowds every other, and 4 in RPBE), though two of those were only a Cu precursor's own decomposition. The count stayed at 13 until more of nitrogen's steps were added, which made it 14, but that came after these results had been seen, so the gain is no test. It grew the metal in just 2 of 12 more that had been set aside as poorer tests. It grew a conducting nitride in 2 of 10 that did, and only from 450 °C. Of 28 that gave an oxide, another nitride or nothing, it wrongly grew the conductor in 11 (4 with that crowding), and nothing in 14. With O₂ or O₃ as the only co-reactant, all 12 processes of Co, Cu, Ni and W really gave oxides, but it gave the metal in 7. It was off by a mean 122 K (23% of the absolute temperature; +89 K with its sign) in 11 lowest reported temperatures of growth, most of all on the nitrides, against 79 K for guessing their median. In 11 temperatures of decomposition, many only bounds and none on Cu or Ni, it was off by 264 K (51%; +264 K), or 135 K (26%; +84 K) with graphite, against 66 K. Those figures count as 650 °C the 2 that didn't grow below that, and the 7 that didn't decompose (1 with graphite)."], "members": [{"member": "CoSi(100)", "note": "At 300 °C in r²SCAN+rVV10 the deposit's ratio of Si to Co is over an eighth off 1, so some or all of it is another silicide or the metal, though it counts as CoSi. Any metal from the precursor by itself grows at this compound face's rates, though it would soon cover the face, so such growth may be false. As the precursor lands, a ligand already lets go of much of its hold on the metal, so its binding includes that, and its first barriers aren't those of the whole molecule. Whether a search finds such a form is partly chance, and can make similar precursors' binding differ by over 2 eV. The precursor's carbon has no sink in the model's main runs, so any that stays shuts the face, and limits the growth by assumption. A lack of deposition by the precursor alone, or a window's upper end, is therefore no sign that it's stable. In the other limit, if its carbon can also become graphite with no barrier, which may be too easy, the precursor alone first goes on depositing at 100 °C in rev-vdW-DF2. Only bare C atoms and chains become graphite, so any other fragments can jam the face, and delay that by over 100 K. Each functional takes free Co(iPr-amd)2 at its own lowest spin, with 1 unpaired electron in rev-vdW-DF2, but 3 in r²SCAN+rVV10 and 3 in RPBE. On the face they all began from rev-vdW-DF2's spin, so one that favours another may bind it too weakly, by up to several tenths of an eV. Growth counts as self-limited at 150 to 400 °C in rev-vdW-DF2, though it's unlimited at a lower temperature. Only thresholds tell the two apart, so it may still rise in step with the dose. ", "rev-vdW-DF2": 0.0, "r²SCAN+rVV10": 125.0, "optB88-vdW": 0.0, "RPBE": 0.0}, {"member": "CoSi₂(110)", "note": "As the precursor lands, a ligand already lets go of much of its hold on the metal, so its binding includes that, and its first barriers aren't those of the whole molecule. Whether a search finds such a form is partly chance, and can make similar precursors' binding differ by over 2 eV. The precursor's carbon has no sink in the model's main runs, so any that stays shuts the face, and limits the growth by assumption. A lack of deposition by the precursor alone, or a window's upper end, is therefore no sign that it's stable. In the other limit, if its carbon can also become graphite with no barrier, which may be too easy, the precursor alone first goes on depositing at 375 °C in rev-vdW-DF2. Only bare C atoms and chains become graphite, so any other fragments can jam the face, and delay that by over 100 K. Each functional takes free Co(iPr-amd)2 at its own lowest spin, with 1 unpaired electron in rev-vdW-DF2, but 3 in r²SCAN+rVV10 and 3 in RPBE. On the face they all began from rev-vdW-DF2's spin, so one that favours another may bind it too weakly, by up to several tenths of an eV. At 350 °C in optB88-vdW the cycles don't settle, but swing, and their mean is given. Such swings need the model's uniform layer, and may not be real.", "rev-vdW-DF2": 0.0, "r²SCAN+rVV10": 0.0, "optB88-vdW": 0.0, "RPBE": 0.0}, {"member": "CoSi₂(111)", "note": "Any metal from the precursor by itself grows at this compound face's rates, though it would soon cover the face, so such growth may be false. As the precursor lands, a ligand already lets go of much of its hold on the metal, so its binding includes that, and its first barriers aren't those of the whole molecule. Whether a search finds such a form is partly chance, and can make similar precursors' binding differ by over 2 eV. The precursor's carbon has no sink in the model's main runs, so any that stays shuts the face, and limits the growth by assumption. A lack of deposition by the precursor alone, or a window's upper end, is therefore no sign that it's stable. In the other limit, if its carbon can also become graphite with no barrier, which may be too easy, the precursor alone first goes on depositing at 250 °C in rev-vdW-DF2. Only bare C atoms and chains become graphite, so any other fragments can jam the face, and delay that by over 100 K. Each functional takes free Co(iPr-amd)2 at its own lowest spin, with 1 unpaired electron in rev-vdW-DF2, but 3 in r²SCAN+rVV10 and 3 in RPBE. On the face they all began from rev-vdW-DF2's spin, so one that favours another may bind it too weakly, by up to several tenths of an eV. Growth counts as self-limited at 300 to 400 °C in rev-vdW-DF2; 325 to 450 °C in optB88-vdW, though it's unlimited at a lower temperature. Only thresholds tell the two apart, so it may still rise in step with the dose. Near or below the simulated amounts of N*, DFT's layers rebuild the face or react, so their saturation is unsure, and a real face may go on reacting.", "rev-vdW-DF2": 0.0, "r²SCAN+rVV10": 0.0, "optB88-vdW": 0.0, "RPBE": 0.0}], "agreement": {"margin": 25.0, "all methods but RPBE": {"on_each_member's_sign": {"agree": 0, "disagree": 0, "too_close_to_tell": 3}, "on_each_pair's_order": {"agree": 0, "disagree": 0, "too_close_to_tell": 3}}, "all methods": {"on_each_member's_sign": {"agree": 0, "disagree": 0, "too_close_to_tell": 3}, "on_each_pair's_order": {"agree": 0, "disagree": 0, "too_close_to_tell": 3}}, "r²SCAN+rVV10 against rev-vdW-DF2": {"on_each_member's_sign": {"agree": 0, "disagree": 0, "too_close_to_tell": 3}, "on_each_pair's_order": {"agree": 0, "disagree": 0, "too_close_to_tell": 3}, "mean_difference": 41.7, "mean_absolute_difference_as_percent_of_the_mean_size": null, "mean_absolute_difference_in_changes_between_members_as_percent_of_their_mean_size": null}, "optB88-vdW against rev-vdW-DF2": {"on_each_member's_sign": {"agree": 0, "disagree": 0, "too_close_to_tell": 3}, "on_each_pair's_order": {"agree": 0, "disagree": 0, "too_close_to_tell": 3}, "mean_difference": 0.0, "mean_absolute_difference_as_percent_of_the_mean_size": null, "mean_absolute_difference_in_changes_between_members_as_percent_of_their_mean_size": null}, "RPBE against rev-vdW-DF2": {"on_each_member's_sign": {"agree": 0, "disagree": 0, "too_close_to_tell": 3}, "on_each_pair's_order": {"agree": 0, "disagree": 0, "too_close_to_tell": 3}, "mean_difference": 0.0, "mean_absolute_difference_as_percent_of_the_mean_size": null, "mean_absolute_difference_in_changes_between_members_as_percent_of_their_mean_size": null}}}]}